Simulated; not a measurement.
{"formula": "MgP2", "space_group": "Cmce", "property": "Seebeck coefficient against doping and temperature", "of": {"carriers": "holes"}, "method": {"name": "Boltzmann equation at a constant relaxation time, on HSE06's bands with spin–orbit coupling, as our own script fitted them to its levels and r²SCAN's", "program": "The DFT code and BoltzTraP2 26.3.1", "known_error": "In our tests on 16 doped crystals with gaps under 1 eV in r²SCAN, it missed 66 measured coefficients by 20 μV/K in the median, and nine in ten by under 70. Our checks add no k-points between the lines that a note describes, so a value can occasionally be off by several times what they show, above all where many bands cross near an edge, as in a supercell."}, "notes": ["Each mass is that of one parabolic band with as many holes and the same conductivity or Seebeck coefficient.", "The values without an axis are for grains of all orientations side by side.", "While one sign of carrier conducts, the coefficient depends on how the relaxation time changes with energy, and not on its length. The second set of values has scattering in proportion to the density of states, which in doped crystals missed measurements by more, nearly always falling short, and sometimes had the wrong sign.", "Doping only moves the Fermi level in the static crystal's bands, which is crude at 10²¹ per cm³. Phonon drag and polarons are left out, and whether the crystal can be so doped or so heated isn't calculated."], "caution": "The crystal's structure or ground state is in some doubt; see the notes after the results.", "values": {"net_doping_per_cm3": [1e+18, 1e+19, 1e+20, 1e+21], "seebeck_coefficient_microvolt_per_K": {"300 K": [452, 258, 103, 36], "600 K": [556, 360, 180, 81], "900 K": [630, 433, 247, 122]}, "seebeck_coefficient_with_scattering_by_density_of_states_microvolt_per_K": {"300 K": [406, 212, 56, -11], "600 K": [487, 290, 109, -7], "900 K": [539, 344, 155, 13]}, "seebeck_coefficient_by_axis_microvolt_per_K": {"a": {"300 K": [447, 253, 97, 51], "600 K": [551, 355, 179, 102], "900 K": [636, 440, 258, 144]}, "b": {"300 K": [456, 261, 107, 25], "600 K": [559, 363, 182, 59], "900 K": [623, 426, 237, 92]}, "c": {"300 K": [453, 259, 105, 41], "600 K": [555, 358, 178, null], "900 K": [633, 437, 252, 149]}}, "conductivity_over_relaxation_time_1e18_per_ohm_m_s": {"300 K": [0.043, 0.43, 4.2, 28], "600 K": [0.041, 0.41, 4.0, 28], "900 K": [0.036, 0.36, 3.5, 26]}, "conductivity_over_relaxation_time_by_axis_1e18_per_ohm_m_s": {"a": {"300 K": [0.043, 0.43, 4.0, 28], "600 K": [0.039, 0.39, 3.7, 28], "900 K": [0.035, 0.35, 3.3, 28]}, "b": {"300 K": [0.06, 0.6, 6.1, 42], "600 K": [0.059, 0.59, 5.8, 39], "900 K": [0.053, 0.52, 5.0, 34]}, "c": {"300 K": [0.025, 0.25, 2.6, 14], "600 K": [0.024, 0.24, 2.4, 15], "900 K": [0.022, 0.22, 2.1, 16]}}, "undoped_seebeck_coefficient_microvolt_per_K": {"600 K": -554, "900 K": -380}, "undoped_seebeck_coefficient_with_scattering_by_density_of_states_microvolt_per_K": {"600 K": -1029, "900 K": -688}, "undoped_seebeck_coefficient_by_axis_microvolt_per_K": {"a": {"600 K": -508, "900 K": -361}, "b": {"600 K": -488, "900 K": -344}, "c": {"600 K": -715, "900 K": -468}}, "undoped_conductivity_over_relaxation_time_1e18_per_ohm_m_s": {"600 K": 9.9e-06, "900 K": 0.0013}, "undoped_conductivity_over_relaxation_time_by_axis_1e18_per_ohm_m_s": {"a": {"600 K": 8.8e-06, "900 K": 0.0012}, "b": {"600 K": 1.3e-05, "900 K": 0.0017}, "c": {"600 K": 7.9e-06, "900 K": 0.00097}}, "undoped_carriers_of_each_sign_per_cm3": {"600 K": 62000000000000.0, "900 K": 9400000000000000.0}, "fermi_level_below_the_valence_band_top_eV": {"300 K": [-0.07, -0.01, 0.1, 0.34], "600 K": [-0.2, -0.08, 0.07, 0.32], "900 K": [-0.36, -0.18, 0.02, 0.29]}, "conductivity_mass_in_electron_masses": {"300 K": [0.66, 0.66, 0.67, 0.99], "600 K": [0.69, 0.69, 0.71, 1.0], "900 K": [0.77, 0.78, 0.81, 1.1]}, "seebeck_mass_in_electron_masses": {"300 K": [0.73, 0.73, 0.81, 1.2], "600 K": [0.81, 0.82, 0.87, 1.4], "900 K": [0.96, 0.97, 1.0, 1.5]}, "highest_power_factor_over_relaxation_time_1e10_W_per_m_K2_s": {"300 K": 4.6, "600 K": 18, "900 K": 39}, "doping_at_that_power_factor_per_cm3": {"300 K": 1e+20, "600 K": 1e+21, "900 K": 1e+21}, "seebeck_coefficient_at_that_power_factor_microvolt_per_K": {"300 K": 87, "600 K": 81, "900 K": 122}, "with_a_coefficient_of_at_least_100_microvolt_per_K": {"highest_power_factor_over_relaxation_time_1e10_W_per_m_K2_s": {"300 K": 4.5, "600 K": 15}, "doping_at_that_power_factor_per_cm3": {"300 K": 1e+20, "600 K": 4e+20}, "seebeck_coefficient_at_that_power_factor_microvolt_per_K": {"300 K": 102, "600 K": 101}}, "gap_of_these_bands_eV": 1.3}, "structure": {"cell": {"a": 7.445, "b": 8.331, "c": 10.891}, "sites": [["Mg", "4a", 0, 0, 0], ["Mg", "8f", 0, 0.1859, 0.357], ["P", "8f", 0, 0.2212, 0.6141], ["P", "16g", 0.2303, 0.0632, 0.6501]], "relaxed_in": "r²SCAN", "starting_structure": "a guess, made by putting other elements into another crystal's structure, and relaxing or resizing it with learned potentials"}, "ground_state": {"method": "r²SCAN", "program": "dft", "energy_above_hull_meV_per_atom": 66, "magnetic_order": "none"}, "notes_on_the_results": {"notes": ["The bands are r²SCAN's, corrected by a fit to HSE06's own levels at 49 k-points. Near the edges the fit misses a point that is left out of it by about 8 meV, on average.", "The bands have a gap of 1.30 eV, against a gap of 0.98 eV in r²SCAN with spin–orbit coupling.", "Within 0.3 eV of their top, the valence bands have maxima at the zone-boundary point k = (0, 1, 0) (one valley) and at the zone-boundary point k = (0, 1, 0) (one valley, 0.10 eV lower). Here k is in the reciprocal axes of the conventional cell. Valleys with a barrier of under 15 meV between them count as one. Where two bands cross, the interpolation can make the crossing look like a valley.", "The sums count the calculated bands' states within 1.2 eV of the band edges, with BoltzTraP2's limit on the Fermi function's argument (fd._FD_XMAX) set to 60. For the second set, our script finds the mean squared velocity at each energy in bins of 0.005 meV, on up to eight randomly shifted k-meshes.", "BoltzTraP2 interpolated the bands from 348 k-points that symmetry leaves distinct, and misses further points near the edges by about 1 meV. The crystal's lattice planes lie up to 10.9 Å apart, so each k-point near a band edge was put on a line of 12 across the zone, at right angles to those planes. As a check, the sums were repeated with lines of half as many, and with a Fourier series that is smoother from one line to the next, each time with other random shifts. That changes the given tables of Seebeck coefficients and conductivities by 5% or less, with a coefficient's size taken as at least 86 μV/K and at most 500. Any that it changes by over 5%, or doesn't give, is null, as is an axis's coefficient wherever its conductivity is. So is any mass or power factor that rests on one, or itself changes by over 10%, or whose best doping isn't settled.", "The undoped values hang on the gap, and the coefficient above all on the assumption that electrons and holes have the same relaxation time. At 600 and 900 K they hold only for a perfect crystal, since a real one's defects can outnumber so few carriers. At 300 K so few carriers cross the gap that they aren't given.", "The highest power factor is sought among the dopings of 10¹⁷ to 10²¹ per cm³ that give the coefficient the carriers' own sign, and leave the Fermi level within 0.5 eV of the gap. At 600 and 900 K it is still rising at one of those limits. At 300 and 600 K its coefficient is under 100 μV/K in size, so the carriers' own conduction of heat would leave a poor thermoelectric.", "The remaining notes are on the crystal's structure and ground state.", "Another structure of this formula, one built by analogy with a form of ZnP₂, in space group P4_32_12, lies 5 meV per atom below the crystal.", "At its size, the gap in r²SCAN is typically 20 to 40% too narrow, by our tests, and can be under half the real one."]}, "run_times": {"this_property": ["r²SCAN+SOC single point with band energies, 6 runs (18 atoms, 72 k-points): from 7 s (bands at 4 k-points) to 25 s (bands at 25 k-points) on 16 vCPUs, summing to 84 s.", "Gaussian-process model of a hybrid's correction to the bands, 4 runs: 1 to 2 s each on 4 vCPUs (Intel Xeon), summing to 5 s.", "HSE06+SOC single point with band energies, 3 runs (18 atoms, 16 k-points, light settings): from 52 s to 1.7 min (both of those: bands at 12 k-points) on 16 vCPUs, summing to 3.9 min.", "r²SCAN+SOC single point with band energies, 3 runs (18 atoms, 72 k-points, bands at 85 k-points): 37 s to 2.5 min each on 16 vCPUs (Intel Xeon), summing to 4.9 min.", "BoltzTraP2, band interpolation and Boltzmann transport, 3 runs (18 atoms, 15 bands): from 17 s to 25 s (both of those: 348 irreducible k-points) on 4 vCPUs (AMD EPYC), summing to 64 s.", "BoltzTraP2, band interpolation and search for valleys (18 atoms, 15 bands, 99 irreducible k-points): 7 s on 4 vCPUs (AMD EPYC).", "Together these used 2.8 vCPU-hours."]}}